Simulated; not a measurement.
{"material": "Cmcm ZrSi(001) on P-42₁m BaS₃(101)", "family": "metals on semiconductors and insulators", "design": {"substrate": "BaS3", "film": "ZrSi", "fit": 1}, "method": "One abrupt interface between two stoichiometric slabs in vacuum, at 0 K, with the film strained to the substrate. Indices are on the axes of each space group's standard setting. Each crystal was relaxed beforehand in r²SCAN+rVV10 in VASP. The learned potential PET-MAD ranked its faces and endings, and with D3 chose the arrangement, and but for magnetic metals and some other magnets set the film's thinning and inner displacements and each slab's far face, which DFT holds as they are. r²SCAN+rVV10 in our DFT code (PAW, 480 eV, dipole correction) relaxed up to 6 Å on each side of the interface, and the same atoms of each slab alone, for up to three pairs of endings. The values are those of the pair with the highest work of separation less the cost of its two cuts, which is the potential's less what the bare slabs gain in DFT. Band edges are those of the unstrained bulk crystals in HSE06, plus any spin–orbit shift from r²SCAN in VASP, lined up by the atoms' potentials in each slab's middle, and followed to the interface along any field there.", "check_against_measurements": {"summary": "The barriers were compared with published measurements on 249 pairs, whatever face was measured and with a pair's two barriers related by its measured gap, and were 0.45 eV off for electrons and 0.53 for holes (root mean square), with the largest misses on wide gaps. Their differences between two substrates under one metal beat predicting none, though for electrons only narrowly without the gaps of over 5 eV, but those between two metals on one substrate didn't: they were 0.44 eV off against 0.38, though 70% of those measured at 0.2 eV or more had the right sign. The works were compared with those of 62 pairs, mostly from liquid drops on ceramics or glass and then raised by 28% (the median by which the solid metals' calculated surface energies exceed their liquids' measured surface tensions), and were 0.76 J/m² too high on average, most of all on nitrides, SiC and diamond, and their differences were worse than predicting none (1.04 against 0.54 J/m²). The dipole is unchecked. Where two metals' barriers were calculated to differ by 0.65 eV or more, the measured difference was typically a third of that, so a ranking of metals is the calculation's, and may not hold in real contacts. The 25 electron barriers that were calculated at 0.6 eV or less, with 1.5 eV or more for holes, were 0.5 eV too low on average. About a fifth of the library was added after this comparison: most of its magnets, ordered alloys and semimetals, every crystal of over 24 atoms, and those with Pr, Nd or a noble gas. Eleven electron barriers with those metals, seven of them Cr's, were then 0.77 eV off, or 0.43 without Cr on BN, which was 2.2 eV too low. Three more were stopped unfinished.", "properties": {"electron barrier": {"bar": "missed, with an error in a change of substrate of 0.63 eV, against a bar of 0.40 and 1.31 for predicting no change", "least_change_taken_as_resolved": "0.65 eV"}, "hole barrier": {"bar": "missed, with an error in a change of substrate of 0.80 eV, against a bar of 0.40 and 1.71 for predicting no change", "least_change_taken_as_resolved": "0.8 eV"}}, "failed": {"a barrier's change between two metals on one substrate": "an error of 0.44 eV, against a bar of 0.40 and 0.38 for predicting no change", "work of separation": "an error in a change of 1.04 J/m², against a bar of 0.45 and 0.54 for predicting no change"}}, "known_limit": "Against measurements of liquid metals on crystals with a gap, this method's works of separation did worse than predicting no change. They are those of ideal, clean faces, and can be many times the measured ones, above all on diamond, SiC and nitrides.", "warnings": ["Nothing tests how far the two crystals would react in time, or whether this interface could be grown. Other faces, endings or oxygen contents can give very different values."], "caution": "Some of these results are doubtful; see the notes after them.", "substrate": {"formula": "BaS3", "space_group": "P-42_1m", "lattice_lengths_A": [6.869, 6.869, 4.164], "face": "(101)", "cells_in_the_ending": 1, "outer_planes_before_relaxing": "S, Ba at 0.6 Å, S₂ at 1.3 Å, S₂ at 1.6 Å", "on_the_relaxed_bare_face": "each element's outermost atom lies at a depth of 0.0 Å for S and 0.8 Å for Ba", "hse06_gap_eV": 2.45, "r2scan_rvv10_gap_without_spin_orbit_coupling_eV": 1.77, "spin_orbit_coupling_included": true, "bare_ionisation_energy_eV": 5.06, "bare_electron_affinity_eV": 2.61}, "film": {"formula": "ZrSi", "space_group": "Cmcm", "lattice_lengths_A": [3.763, 9.933, 3.751], "face": "(001)", "cells_in_the_ending": 1, "outer_planes_before_relaxing": "ZrSi, ZrSi at 1.9 Å", "on_the_relaxed_bare_face": "each element's outermost atom lies at a depth of 0.0 Å for Si and 0.2 Å for Zr", "note": "The lattice lengths are the unstrained crystal's, and the bare levels the strained film's.", "bare_work_function_eV": 3.58}, "fit": "6 cells of ZrSi(001) on 2 of BaS₃(101), with [510] along [1-1-1], in 110.3 Å² and 180 atoms; the film is strained by +0.8% and −2.4% in the plane and +1.1% along its normal", "values": {"electron_barrier_eV": 0.97, "hole_barrier_eV": 1.48, "work_of_separation_J_per_m2": 1.9, "shortest_distance_across_A": 2.16, "interface_dipole_eV": -0.01}, "standard_errors": {}, "definitions": {"electron_barrier_eV": "The substrate's conduction edge less the Fermi level.", "hole_barrier_eV": "The Fermi level less the substrate's valence edge.", "work_of_separation_J_per_m2": "The energy to part the interface into two relaxed slabs, with the film still strained.", "shortest_distance_across_A": "The shortest distance between an atom of the substrate and one of the film.", "interface_dipole_eV": "How far joining raises the film's levels against the substrate's, from where a common vacuum level puts them."}, "search": ["the learned potential PET-MAD, with D3's dispersion, relaxed 32 placings, and has a work of separation of 2.06 J/m² for this one", "BaS₃ ends, before relaxing and in one cell of its face, in S, Ba at 0.6 Å, S₂ at 1.3 Å, S₂ at 1.6 Å", "ZrSi ends, before relaxing and in one cell of its face, in ZrSi, ZrSi at 1.9 Å"], "other_endings": [], "bonding": "shortest distance across 2.16 Å (Si–S, the film's atom first); contacts within 1.17 times their covalent radii and 0.7 Å of both atoms' shortest: Si–S 3.6 per nm² at 2.16–2.33 Å, Zr–S 10.9 per nm² at 2.44–2.83 Å, Si–Ba 1.8 per nm² at 3.47–3.54 Å", "structure": {"cell_A": [[6.869, 8.032, 0.0], [-6.869, 8.032, 0.0], [0.0, 0.0, 48.0]], "symbols": "S Ba S S S S Ba S S Ba S S S S Ba S S Ba S S S S Ba S S Ba S S S S Ba S S Ba S S S S Ba S S Ba S S S S Ba S S Ba S S S S Ba S S Ba S S S S Ba S S Ba S S S S Ba S S Ba S S S S Ba S S Ba S S S S Ba S S Ba S S S S Ba S Zr Si Zr Si Zr Si Zr Si Zr Si Zr Si Zr Si Zr Si Zr Si Zr Si Zr Si Zr Si Zr Si Zr Si Zr Si Zr Si Zr Si Zr Si Zr Si Zr Si Zr Si Zr Si Zr Si Zr Si Zr Si Zr Si Zr Si Zr Si Zr Si Zr Si Zr Si Zr Si Zr Si Zr Si Zr Si Zr Si Zr Si Zr Si Zr Si Zr Si Zr Si Zr Si", "substrate_atoms": 96, "positions_from_the_learned_potential_A": [[-2.24, 10.58, 6.8], [3.44, 7.82, 7.63], [2.29, 4.75, 8.06], [0.06, 7.42, 8.1], [-3.37, 11.13, 8.44], [-1.21, 13.85, 8.37], [-0.06, 2.9, 9.12], [1.19, 7.95, 9.76], [-2.2, 8.59, 10.45], [3.42, 5.65, 10.98], [2.19, 2.69, 11.68], [-0.01, 5.26, 11.71], [-3.46, 9.08, 12.03], [-1.23, 11.65, 12.03], [-0.0, 0.6, 12.75], [1.23, 5.72, 13.31], [4.67, 6.45, 13.98], [-3.43, 11.57, 14.53], [-4.67, 8.56, 15.25], [0.0, 3.09, 15.27], [3.43, 6.92, 15.58], [-1.23, 9.49, 15.59], [-0.0, 6.48, 16.31], [1.23, 3.56, 16.87], [-2.2, 12.33, 17.54], [-3.43, 9.41, 18.09], [2.2, 6.4, 18.81], [0.0, 0.93, 18.83], [3.43, 4.76, 19.14], [5.64, 7.33, 19.16], [-0.0, 4.32, 19.88], [-5.64, 9.44, 20.43], [-2.2, 10.17, 21.1], [3.43, 7.25, 21.66], [2.22, 4.18, 22.61], [-0.05, 6.84, 22.28], [-3.46, 10.51, 22.7], [-1.23, 13.31, 22.89], [-0.12, 2.21, 23.41], [1.3, 7.25, 23.84], [3.81, 7.35, 25.78], [-3.17, 12.05, 25.53], [1.13, 1.52, 28.04], [-0.55, 4.31, 26.0], [-2.87, 7.75, 27.13], [-2.01, 11.14, 28.31], [-0.16, 14.88, 26.7], [2.45, 5.36, 28.21], [4.63, 10.58, 6.8], [-3.43, 7.82, 7.63], [2.29, 12.78, 8.06], [0.06, 15.45, 8.1], [3.5, 11.13, 8.44], [-1.21, 5.82, 8.37], [-0.06, 10.93, 9.12], [-5.68, 7.95, 9.76], [4.67, 8.59, 10.45], [-3.45, 5.65, 10.98], [2.19, 10.72, 11.68], [-0.01, 13.3, 11.71], [3.41, 9.08, 12.03], [-1.23, 3.61, 12.03], [-0.0, 8.63, 12.75], [1.23, 13.75, 13.31], [-2.2, 6.45, 13.98], [3.43, 11.57, 14.53], [2.2, 8.56, 15.25], [0.0, 11.12, 15.27], [-3.43, 6.92, 15.58], [-1.23, 1.46, 15.59], [0.0, 14.51, 16.31], [1.23, 11.59, 16.87], [-2.2, 4.29, 17.54], [3.43, 9.41, 18.09], [-4.67, 6.4, 18.81], [0.0, 8.96, 18.83], [-3.43, 4.76, 19.14], [-1.23, 7.33, 19.16], [-0.0, 12.35, 19.88], [1.23, 9.44, 20.43], [4.67, 10.17, 21.1], [-3.43, 7.25, 21.66], [2.19, 12.28, 22.42], [0.02, 14.92, 22.47], [3.43, 10.64, 22.71], [-1.27, 5.22, 22.76], [-0.01, 10.06, 23.31], [-5.54, 7.46, 24.04], [-2.37, 8.7, 25.29], [-3.49, 5.13, 25.26], [0.99, 10.45, 26.91], [0.15, 11.95, 25.69], [4.12, 8.29, 27.68], [-0.9, 4.26, 28.14], [0.24, 7.4, 26.67], [2.28, 12.96, 28.18], [3.93, 6.86, 41.02], [2.95, 9.6, 41.2], [1.52, 8.14, 39.28], [2.46, 5.53, 39.24], [3.93, 6.86, 37.36], [3.0, 9.46, 37.36], [1.52, 8.15, 35.49], [2.46, 5.54, 35.49], [3.92, 6.87, 33.63], [3.01, 9.47, 33.58], [1.54, 8.17, 31.69], [2.49, 5.57, 31.74], [3.94, 6.83, 29.79], [2.93, 9.53, 29.7], [0.49, 10.88, 41.02], [-0.49, 13.62, 41.2], [-1.91, 12.16, 39.28], [-0.97, 9.55, 39.24], [0.5, 10.88, 37.36], [-0.43, 13.47, 37.36], [-1.91, 12.17, 35.49], [-0.97, 9.56, 35.49], [0.49, 10.85, 33.61], [-0.45, 13.47, 33.64], [-1.88, 12.18, 31.73], [-0.98, 9.55, 31.58], [0.51, 10.9, 29.43], [-0.44, 13.63, 29.87], [0.49, 5.53, 41.02], [-0.49, 8.26, 41.2], [-1.91, 6.81, 39.28], [-0.97, 4.19, 39.24], [0.5, 5.52, 37.36], [-0.43, 8.12, 37.36], [-1.91, 6.81, 35.49], [-0.97, 4.2, 35.49], [0.5, 5.52, 33.61], [-0.45, 8.12, 33.57], [-1.96, 6.77, 31.66], [-0.99, 4.18, 31.72], [0.54, 5.46, 29.95], [-0.45, 8.11, 29.8], [-6.38, 8.2, 41.02], [-0.49, 2.91, 41.2], [4.96, 9.48, 39.28], [-0.97, 14.9, 39.24], [-6.37, 8.2, 37.36], [-0.43, 2.76, 37.36], [4.96, 9.49, 35.49], [-0.97, 14.91, 35.49], [-6.35, 8.2, 33.61], [-0.43, 2.76, 33.59], [4.97, 9.52, 31.62], [5.85, 6.89, 31.78], [-6.32, 8.16, 30.02], [-0.2, 2.72, 29.68], [-2.94, 9.54, 41.02], [2.95, 4.25, 41.2], [1.52, 2.79, 39.28], [-4.4, 8.21, 39.24], [-2.93, 9.54, 37.36], [3.0, 4.1, 37.36], [1.52, 2.8, 35.49], [-4.41, 8.22, 35.49], [-2.91, 9.55, 33.61], [3.01, 4.11, 33.61], [1.58, 2.83, 31.72], [-4.34, 8.25, 31.74], [-3.07, 9.12, 29.39], [3.17, 3.99, 29.77], [-2.94, 4.19, 41.02], [-3.92, 6.92, 41.2], [1.52, 13.5, 39.28], [2.46, 10.89, 39.24], [-2.93, 4.19, 37.36], [-3.87, 6.78, 37.36], [1.52, 13.51, 35.49], [2.46, 10.9, 35.49], [-2.94, 4.17, 33.6], [-3.85, 6.79, 33.62], [1.49, 13.5, 31.83], [2.39, 10.89, 31.66], [-2.9, 4.06, 29.82], [-4.1, 6.58, 29.71]], "relaxed_positions_A": [[-2.24, 10.58, 6.8], [3.44, 7.82, 7.63], [2.29, 4.75, 8.06], [0.06, 7.42, 8.1], [-3.37, 11.13, 8.44], [-1.21, 13.85, 8.37], [-0.06, 2.9, 9.12], [1.19, 7.95, 9.76], [-2.2, 8.59, 10.45], [3.42, 5.65, 10.98], [2.19, 2.69, 11.68], [-0.01, 5.26, 11.71], [-3.46, 9.08, 12.03], [-1.23, 11.65, 12.03], [0.0, 0.6, 12.75], [1.23, 5.72, 13.31], [4.67, 6.45, 13.98], [-3.43, 11.57, 14.53], [-4.67, 8.56, 15.25], [0.0, 3.09, 15.27], [3.43, 6.92, 15.58], [-1.23, 9.49, 15.59], [0.0, 6.48, 16.31], [1.23, 3.56, 16.87], [-2.2, 12.33, 17.54], [-3.43, 9.41, 18.09], [2.2, 6.4, 18.81], [0.0, 0.93, 18.83], [3.43, 4.76, 19.14], [5.64, 7.33, 19.16], [0.0, 4.32, 19.88], [-5.64, 9.44, 20.43], [-2.2, 10.17, 21.1], [3.43, 7.25, 21.66], [2.21, 4.26, 22.43], [-0.04, 6.88, 22.22], [-3.48, 10.62, 22.66], [-1.2, 13.31, 22.84], [-0.06, 2.28, 23.41], [1.29, 7.31, 23.77], [3.76, 7.26, 25.87], [-3.67, 12.0, 25.66], [1.34, 1.26, 27.99], [0.08, 4.38, 25.52], [-2.68, 7.59, 27.22], [-2.15, 11.13, 28.3], [-0.15, 14.78, 26.64], [2.34, 5.4, 28.39], [4.63, 10.58, 6.8], [-3.43, 7.82, 7.63], [2.29, 12.78, 8.06], [0.06, 15.45, 8.1], [3.5, 11.13, 8.44], [-1.21, 5.82, 8.37], [-0.06, 10.93, 9.12], [-5.68, 7.95, 9.76], [4.67, 8.59, 10.45], [-3.45, 5.65, 10.98], [2.19, 10.72, 11.68], [-0.01, 13.3, 11.71], [3.41, 9.08, 12.03], [-1.23, 3.61, 12.03], [0.0, 8.63, 12.75], [1.23, 13.75, 13.31], [-2.2, 6.45, 13.98], [3.43, 11.57, 14.53], [2.2, 8.56, 15.25], [0.0, 11.12, 15.27], [-3.43, 6.92, 15.58], [-1.23, 1.46, 15.59], [0.0, 14.51, 16.31], [1.23, 11.59, 16.87], [-2.2, 4.29, 17.54], [3.43, 9.41, 18.09], [-4.67, 6.4, 18.81], [0.0, 8.96, 18.83], [-3.43, 4.76, 19.14], [-1.23, 7.33, 19.16], [0.0, 12.35, 19.88], [1.23, 9.44, 20.43], [4.67, 10.17, 21.1], [-3.43, 7.25, 21.66], [2.24, 12.24, 22.57], [0.03, 14.94, 22.44], [3.48, 10.59, 22.76], [-1.29, 5.26, 22.55], [-0.05, 10.09, 23.41], [-5.52, 7.45, 23.99], [-2.35, 8.43, 25.3], [-2.99, 5.05, 25.42], [0.9, 10.46, 26.98], [-0.09, 11.87, 25.79], [4.13, 8.26, 27.73], [-1.0, 4.11, 28.38], [0.4, 7.32, 26.68], [2.21, 13.02, 28.25], [3.8, 6.89, 41.18], [2.82, 9.63, 41.36], [1.4, 8.17, 39.44], [2.34, 5.56, 39.4], [3.81, 6.89, 37.52], [2.88, 9.49, 37.52], [1.4, 8.18, 35.65], [2.34, 5.57, 35.65], [3.81, 6.89, 33.76], [2.86, 9.5, 33.76], [1.4, 8.2, 31.86], [2.36, 5.58, 31.87], [3.82, 6.86, 29.92], [2.82, 9.57, 29.9], [0.37, 10.91, 41.18], [-0.61, 13.65, 41.36], [-2.03, 12.19, 39.44], [-1.1, 9.58, 39.4], [0.37, 10.91, 37.52], [-0.56, 13.5, 37.52], [-2.03, 12.2, 35.65], [-1.1, 9.59, 35.65], [0.36, 10.88, 33.76], [-0.57, 13.51, 33.79], [-2.01, 12.22, 31.91], [-1.12, 9.59, 31.71], [0.37, 10.88, 29.55], [-0.56, 13.62, 29.97], [0.37, 5.56, 41.18], [-0.61, 8.29, 41.36], [-2.03, 6.83, 39.44], [-1.1, 4.22, 39.4], [0.37, 5.55, 37.52], [-0.56, 8.15, 37.52], [-2.03, 6.84, 35.65], [-1.1, 4.23, 35.65], [0.37, 5.56, 33.76], [-0.57, 8.16, 33.73], [-2.08, 6.81, 31.81], [-1.13, 4.23, 31.91], [0.4, 5.48, 30.09], [-0.55, 8.12, 29.92], [-6.5, 8.23, 41.18], [-0.61, 2.94, 41.36], [4.83, 9.51, 39.44], [-1.1, 14.93, 39.4], [-6.49, 8.23, 37.52], [-0.56, 2.79, 37.52], [4.83, 9.52, 35.65], [-1.1, 14.94, 35.65], [-6.47, 8.22, 33.74], [-0.55, 2.79, 33.75], [4.79, 9.53, 31.83], [5.76, 6.92, 31.86], [-6.41, 8.22, 30.0], [-0.49, 2.78, 30.0], [-3.07, 9.57, 41.18], [2.82, 4.27, 41.36], [1.4, 2.82, 39.44], [-4.53, 8.24, 39.4], [-3.06, 9.57, 37.52], [2.88, 4.13, 37.52], [1.4, 2.83, 35.65], [-4.53, 8.25, 35.65], [-3.04, 9.57, 33.75], [2.88, 4.14, 33.75], [1.47, 2.87, 31.83], [-4.48, 8.26, 31.83], [-3.17, 9.12, 29.47], [3.17, 3.95, 29.81], [-3.07, 4.22, 41.18], [-4.05, 6.95, 41.36], [1.4, 13.53, 39.44], [2.34, 10.92, 39.4], [-3.06, 4.22, 37.52], [-3.99, 6.81, 37.52], [1.4, 13.54, 35.65], [2.34, 10.93, 35.65], [-3.08, 4.19, 33.76], [-3.97, 6.82, 33.76], [1.37, 13.55, 31.96], [2.23, 10.92, 31.81], [-3.05, 4.11, 29.97], [-4.17, 6.61, 29.86]], "largest_force_eV_per_A": 0.046}, "notes_on_the_results": {"warnings": ["The joined cell has rearranged, moving an atom of S in BaS₃ by 2.4 Å, and another search could end elsewhere.", "The crystals have begun to react or mix, and the values include that. These atoms have lost at least half of their shortest bonds to their own crystal, and are bonded to the other: 3 S of BaS₃ (from S to Zr) and 4 S of BaS₃ (from S to Si)."]}, "run_times": ["structure search with the learned potential PET-MAD and D3 (180 atoms): 571 s on 16 vCPUs (AMD EPYC).", "r²SCAN+rVV10 potentials and edges of a bulk crystal in our DFT code (8 atoms): 10 s on 16 vCPUs (Intel Xeon).", "HSE06 band edges of a bulk crystal in our DFT code (8 atoms): 15 s on 16 vCPUs (Intel Xeon).", "r²SCAN+rVV10 relaxation of a slab in our DFT code, 3 runs (84 to 180 atoms): 68 to 1,197 s each on 16 vCPUs (AMD EPYC, Intel Xeon).", "r²SCAN+rVV10 single point of a slab in our DFT code (180 atoms): 237 s on 60 vCPUs (AMD EPYC).", "r²SCAN+rVV10 single point of a slab in our DFT code, 2 runs (84 to 96 atoms): 89 to 133 s each on 16 vCPUs (Intel Xeon)."]}